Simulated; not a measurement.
{"series": "Adsorption of NH2 on monoclinic HfO₂(-111)", "what_changes": "how the surface is ended", "about": "These values are gathered from the members' own records, and the series may have further members that aren't given here. A pair of members is compared in the methods that have both. The methods disagree on it if two put it in opposite orders, each by more than any stated margin, and it's otherwise too close to tell if one is within that margin. Signs are counted likewise. A percentage is null where the mean size is within the margin. Agreement between methods doesn't show that they're right.", "quantities": [{"quantity": "adsorption energy, in eV", "methods_and_checks": ["Plane-wave PAW DFT, with one adsorbate in a periodic slab's cell. A learned potential proposed the poses, r²SCAN+rVV10 relaxed the best, and the other functionals took its lowest structure, which they relaxed again on metals and left as it was elsewhere, so another form may be lower in them. Each value is for the lowest structure found in which the adsorbate stays whole, counted from the clean slab and the free adsorbate, and is negative for binding. A member that reacted in every start, or in effect in its lowest structure, is missing. Reactions weren't searched for and no barrier was calculated, so a member with no remark on a lower product may be only metastable too. Members can also differ in their cell, as each one's coverage shows, and unlike surfaces in their slab's thickness and in how fully they're ended."], "members": [{"member": "bare monoclinic HfO₂(-111)", "note": "0.8 per nm²; N bonded to the surface's Hf at 2.27 Å, hydrogen-bonded; its class is unchecked against measurements", "r²SCAN+rVV10": -1.36, "rev-vdW-DF2": -1.33, "RPBE-D3": -1.18, "HSE06-D3": -1.25, "ωB97M-V": -1.26}, {"member": "chlorinated monoclinic HfO₂(-111), with 2.3 terminal Cl and 6.9 bridging Cl per nm²", "note": "0.8 per nm²; N bonded to the surface's Hf at 2.29 Å, hydrogen-bonded; its class is unchecked against measurements", "r²SCAN+rVV10": -0.83, "rev-vdW-DF2": -0.86, "RPBE-D3": -0.65, "HSE06-D3": -0.78, "ωB97M-V": -0.73}, {"member": "fluorinated monoclinic HfO₂(-111), with 18.3 F per nm²", "note": "0.8 per nm²; N bonded to the surface's Hf at 2.35 Å, with 1 Hf–F bond of the slab opened; counted from a metastable form of the clean slab; its class is unchecked against measurements", "r²SCAN+rVV10": -1.18, "rev-vdW-DF2": -1.04, "RPBE-D3": -0.83, "HSE06-D3": -1.14, "ωB97M-V": -1.14}, {"member": "hydroxylated monoclinic HfO₂(-111), with 2.3 terminal OH and 2.3 bridging OH per nm²", "note": "0.8 per nm²; N bonded to the surface's Hf at 2.30 Å, hydrogen-bonded; its class is unchecked against measurements", "r²SCAN+rVV10": -1.31, "rev-vdW-DF2": -1.24, "RPBE-D3": -1.1, "HSE06-D3": -1.22, "ωB97M-V": -1.26}, {"member": "hydroxylated monoclinic HfO₂(-111), with 2.3 terminal OH, 2.3 bridging OH and 2.3 H₂O per nm²", "note": "0.8 per nm²; N bonded to the surface's Hf at 2.28 Å; its class is unchecked against measurements", "r²SCAN+rVV10": -1.08, "rev-vdW-DF2": -1.06, "RPBE-D3": -0.93, "HSE06-D3": -0.94, "ωB97M-V": -0.93}], "agreement": {"margin": 0.05, "all methods": {"on_each_member's_sign": {"agree": 5, "disagree": 0}, "on_each_pair's_order": {"agree": 8, "disagree": 1, "too_close_to_tell": 1}}, "rev-vdW-DF2 against r²SCAN+rVV10": {"on_each_member's_sign": {"agree": 5, "disagree": 0}, "on_each_pair's_order": {"agree": 8, "disagree": 0, "too_close_to_tell": 2}, "mean_difference": 0.046, "mean_absolute_difference_as_percent_of_the_mean_size": 5.0, "mean_absolute_difference_in_changes_between_members_as_percent_of_their_mean_size": 30.2}, "RPBE-D3 against r²SCAN+rVV10": {"on_each_member's_sign": {"agree": 5, "disagree": 0}, "on_each_pair's_order": {"agree": 8, "disagree": 1, "too_close_to_tell": 1}, "mean_difference": 0.214, "mean_absolute_difference_as_percent_of_the_mean_size": 18.6, "mean_absolute_difference_in_changes_between_members_as_percent_of_their_mean_size": 33.3}, "HSE06-D3 against r²SCAN+rVV10": {"on_each_member's_sign": {"agree": 5, "disagree": 0}, "on_each_pair's_order": {"agree": 9, "disagree": 0, "too_close_to_tell": 1}, "mean_difference": 0.086, "mean_absolute_difference_as_percent_of_the_mean_size": 7.5, "mean_absolute_difference_in_changes_between_members_as_percent_of_their_mean_size": 20.2}, "ωB97M-V against r²SCAN+rVV10": {"on_each_member's_sign": {"agree": 5, "disagree": 0}, "on_each_pair's_order": {"agree": 9, "disagree": 0, "too_close_to_tell": 1}, "mean_difference": 0.088, "mean_absolute_difference_as_percent_of_the_mean_size": 7.6, "mean_absolute_difference_in_changes_between_members_as_percent_of_their_mean_size": 20.9}}}]}